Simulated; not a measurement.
{"series": "Ni clusters on bare β-Mo₂N(001)", "what_changes": "the number of atoms", "about": "These values are gathered from the members' own records, and the series may have further members that aren't given here. A pair of members is compared in the methods that have both. The methods disagree on it if two put it in opposite orders, each by more than any stated margin, and it's otherwise too close to tell if one is within that margin. Signs are counted likewise. A percentage is null where the mean size is within the margin. Agreement between methods doesn't show that they're right.", "quantities": [{"quantity": "binding of the last atom, against a lone adatom, in eV", "methods_and_checks": ["Slab DFT in our DFT code, on the lowest flat and heaped clusters that a search with learned potentials and DFT found. Each semilocal method relaxed those, and any hybrid's or VASP's values are single points. A positive binding is a gain. One that breaks or much stretches a bond of the slab counts as reacted, and is used only where no other was found, or where most clusters react. A cluster is heaped if an atom sits on top of others, or stands over 1.2 Å above one and clearly further from the slab, so an upright one counts. Any other is called flat, and can be tilted, puckered or even three-dimensional. Either may be a saddle. This method missed our own marks against measurements. In r²SCAN+rVV10, dimers' binding on metals had a median error of 47% (0.09 eV; always guessing the measured median gives 34%), too strong in 6 of 14, with the right sign in 10 of 11 changes over 0.1 eV. Lone atoms' binding, nearly all on metals, had a median error of 26% (0.53 eV; always guessing the measured median gives 15%), too strong in 21 of 26, with the right sign in 48 of 62 changes over 0.1 eV. Whether the flat cluster of six is the lower gave the observed wetting in 50 of 59 pairs, and wrongly said 'wets' in 9 and 'does not wet' in 0, while guessing that metals alone are wetted gets 50. No nitride, silica or passivated face was among these. The search can miss a form's lowest cluster, and the slab, its mesh or a sheet's cell can be too small. A search of twice the effort from another seed, on 25 random pairs whose surface mostly stays intact, ended over 0.1 eV lower for 8 of 129 structures and as much higher for 1 (by at most 1.2 eV, or 11% of that one's binding against free atoms). It found 6 forms that the first hadn't, and missed 3. With a denser mesh (and a metal one layer thicker) or a wider sheet, the binding per atom of 12 clusters of four against free atoms moved by at most 0.09 eV (2%). Heaped less flat moved by at most 0.11 eV (10% of its mean size), but for one case whose new search missed the lowest heap, by 2.0 eV."], "members": [{"member": "2 atoms", "note": "Its own record lists doubts.", "PBEsol": -0.27, "r²SCAN+rVV10": -0.16, "RPBE": -0.3}, {"member": "3 atoms", "note": "A reacted structure lies 0.5 eV lower in PBEsol. Its own record lists doubts.", "PBEsol": 0.57, "r²SCAN+rVV10": 0.62, "RPBE": 0.57}, {"member": "4 atoms", "note": "Its own record lists doubts.", "PBEsol": 0.24, "r²SCAN+rVV10": 0.34, "RPBE": 0.28}, {"member": "5 atoms", "note": "Its flat form's atoms differ in height by 1.2 Å, so that form isn't a level layer. Its own record lists doubts.", "PBEsol": -0.1, "r²SCAN+rVV10": 0.07, "RPBE": 0.02}, {"member": "6 atoms", "note": "Its own record lists doubts.", "PBEsol": 0.15, "r²SCAN+rVV10": 0.17, "RPBE": 0.02}], "agreement": {"margin": 0.05, "r²SCAN+rVV10 against PBEsol": {"on_each_member's_sign": {"agree": 4, "disagree": 1}, "on_each_pair's_order": {"agree": 10, "disagree": 0}, "mean_difference": 0.09, "mean_absolute_difference_as_percent_of_the_mean_size": 33.8, "mean_absolute_difference_in_changes_between_members_as_percent_of_their_mean_size": 17.8}, "RPBE against PBEsol": {"on_each_member's_sign": {"agree": 3, "disagree": 0, "too_close_to_tell": 2}, "on_each_pair's_order": {"agree": 9, "disagree": 0, "too_close_to_tell": 1}, "mean_difference": 0.0, "mean_absolute_difference_as_percent_of_the_mean_size": 24.1, "mean_absolute_difference_in_changes_between_members_as_percent_of_their_mean_size": 28.2}}}, {"quantity": "energy per atom over the bulk metal, in eV", "methods_and_checks": ["Slab DFT in our DFT code, on the lowest flat and heaped clusters that a search with learned potentials and DFT found. Each semilocal method relaxed those, and any hybrid's or VASP's values are single points. A positive binding is a gain. One that breaks or much stretches a bond of the slab counts as reacted, and is used only where no other was found, or where most clusters react. A cluster is heaped if an atom sits on top of others, or stands over 1.2 Å above one and clearly further from the slab, so an upright one counts. Any other is called flat, and can be tilted, puckered or even three-dimensional. Either may be a saddle. This method missed our own marks against measurements. In r²SCAN+rVV10, dimers' binding on metals had a median error of 47% (0.09 eV; always guessing the measured median gives 34%), too strong in 6 of 14, with the right sign in 10 of 11 changes over 0.1 eV. Lone atoms' binding, nearly all on metals, had a median error of 26% (0.53 eV; always guessing the measured median gives 15%), too strong in 21 of 26, with the right sign in 48 of 62 changes over 0.1 eV. Whether the flat cluster of six is the lower gave the observed wetting in 50 of 59 pairs, and wrongly said 'wets' in 9 and 'does not wet' in 0, while guessing that metals alone are wetted gets 50. No nitride, silica or passivated face was among these. The search can miss a form's lowest cluster, and the slab, its mesh or a sheet's cell can be too small. A search of twice the effort from another seed, on 25 random pairs whose surface mostly stays intact, ended over 0.1 eV lower for 8 of 129 structures and as much higher for 1 (by at most 1.2 eV, or 11% of that one's binding against free atoms). It found 6 forms that the first hadn't, and missed 3. With a denser mesh (and a metal one layer thicker) or a wider sheet, the binding per atom of 12 clusters of four against free atoms moved by at most 0.09 eV (2%). Heaped less flat moved by at most 0.11 eV (10% of its mean size), but for one case whose new search missed the lowest heap, by 2.0 eV."], "members": [{"member": "2 atoms", "note": "Its own record lists doubts.", "PBEsol": 0.73, "r²SCAN+rVV10": 0.87, "RPBE": 0.76}, {"member": "3 atoms", "note": "A reacted structure lies 0.5 eV lower in PBEsol. Its own record lists doubts.", "PBEsol": 0.5, "r²SCAN+rVV10": 0.64, "RPBE": 0.52}, {"member": "4 atoms", "note": "Its own record lists doubts.", "PBEsol": 0.46, "r²SCAN+rVV10": 0.59, "RPBE": 0.47}, {"member": "5 atoms", "note": "Its flat form's atoms differ in height by 1.2 Å, so that form isn't a level layer. Its own record lists doubts.", "PBEsol": 0.51, "r²SCAN+rVV10": 0.62, "RPBE": 0.5}, {"member": "6 atoms", "note": "Its own record lists doubts.", "PBEsol": 0.5, "r²SCAN+rVV10": 0.62, "RPBE": 0.51}], "agreement": {"margin": 0.04, "r²SCAN+rVV10 against PBEsol": {"on_each_member's_sign": {"agree": 5, "disagree": 0}, "on_each_pair's_order": {"agree": 4, "disagree": 0, "too_close_to_tell": 6}, "mean_difference": 0.128, "mean_absolute_difference_as_percent_of_the_mean_size": 23.7, "mean_absolute_difference_in_changes_between_members_as_percent_of_their_mean_size": 14.5}, "RPBE against PBEsol": {"on_each_member's_sign": {"agree": 5, "disagree": 0}, "on_each_pair's_order": {"agree": 4, "disagree": 0, "too_close_to_tell": 6}, "mean_difference": 0.012, "mean_absolute_difference_as_percent_of_the_mean_size": 3.0, "mean_absolute_difference_in_changes_between_members_as_percent_of_their_mean_size": 16.4}}}, {"quantity": "heaped less flat, for the whole cluster (positive if flat is lower), in eV", "methods_and_checks": ["Slab DFT in our DFT code, on the lowest flat and heaped clusters that a search with learned potentials and DFT found. Each semilocal method relaxed those, and any hybrid's or VASP's values are single points. A positive binding is a gain. One that breaks or much stretches a bond of the slab counts as reacted, and is used only where no other was found, or where most clusters react. A cluster is heaped if an atom sits on top of others, or stands over 1.2 Å above one and clearly further from the slab, so an upright one counts. Any other is called flat, and can be tilted, puckered or even three-dimensional. Either may be a saddle. This method missed our own marks against measurements. In r²SCAN+rVV10, dimers' binding on metals had a median error of 47% (0.09 eV; always guessing the measured median gives 34%), too strong in 6 of 14, with the right sign in 10 of 11 changes over 0.1 eV. Lone atoms' binding, nearly all on metals, had a median error of 26% (0.53 eV; always guessing the measured median gives 15%), too strong in 21 of 26, with the right sign in 48 of 62 changes over 0.1 eV. Whether the flat cluster of six is the lower gave the observed wetting in 50 of 59 pairs, and wrongly said 'wets' in 9 and 'does not wet' in 0, while guessing that metals alone are wetted gets 50. No nitride, silica or passivated face was among these. The search can miss a form's lowest cluster, and the slab, its mesh or a sheet's cell can be too small. A search of twice the effort from another seed, on 25 random pairs whose surface mostly stays intact, ended over 0.1 eV lower for 8 of 129 structures and as much higher for 1 (by at most 1.2 eV, or 11% of that one's binding against free atoms). It found 6 forms that the first hadn't, and missed 3. With a denser mesh (and a metal one layer thicker) or a wider sheet, the binding per atom of 12 clusters of four against free atoms moved by at most 0.09 eV (2%). Heaped less flat moved by at most 0.11 eV (10% of its mean size), but for one case whose new search missed the lowest heap, by 2.0 eV."], "members": [{"member": "4 atoms", "note": "Its own record lists doubts.", "PBEsol": 1.59, "r²SCAN+rVV10": 1.4, "RPBE": 1.15}, {"member": "5 atoms", "note": "Its flat form's atoms differ in height by 1.2 Å, so that form isn't a level layer. Its own record lists doubts.", "PBEsol": 0.69, "r²SCAN+rVV10": 0.62, "RPBE": 0.44}, {"member": "6 atoms", "note": "Its own record lists doubts.", "PBEsol": 1.08, "r²SCAN+rVV10": 0.83, "RPBE": 0.74}], "agreement": {"margin": 0.05, "r²SCAN+rVV10 against PBEsol": {"on_each_member's_sign": {"agree": 3, "disagree": 0}, "on_each_pair's_order": {"agree": 3, "disagree": 0}, "mean_difference": -0.17, "mean_absolute_difference_as_percent_of_the_mean_size": 15.2, "mean_absolute_difference_in_changes_between_members_as_percent_of_their_mean_size": 20.0}, "RPBE against PBEsol": {"on_each_member's_sign": {"agree": 3, "disagree": 0}, "on_each_pair's_order": {"agree": 3, "disagree": 0}, "mean_difference": -0.343, "mean_absolute_difference_as_percent_of_the_mean_size": 30.7, "mean_absolute_difference_in_changes_between_members_as_percent_of_their_mean_size": 21.1}}}]}